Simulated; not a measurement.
{"material": "amorphous Ge₁₄As₇S₆₀.₈Se₁₈.₂", "family": "chalcogenide glasses", "design": {"Ge": 14, "As": 7, "Sb": 0, "Si": 0, "Ga": 0, "chalcogens": {"S": 77, "Se": 23}}, "nominal_atomic_percent": {"Ge": 14, "As": 7, "S": 60.83, "Se": 18.17}, "method": "One small cell of this glass, which a learned potential quenched from the melt. r²SCAN-D3 in the DFT code relaxed the atoms without spin, in a cell whose volume the potential had set, and HSE06 was run on the result. A gap lies between a cell's highest filled and lowest empty levels at Γ. The gap without tail states leaves about four orbitals per hundred atoms out of each band. The formation energy is from the elements' crystals, with no correction. The quench is many orders of magnitude faster than any real melt's, and the glass has no hydrogen or pores, so a deposited film may be denser or lighter. This composition may crystallise or unmix when it is really melted. In tests r²SCAN-D3 lowered the potential's resting cells by 20 to 75 meV/atom, so the potential's structures are approximate.", "check_against_measurements": "None of these values has been checked against measurements.", "atoms_in_the_cell": {"As": 4, "Ge": 12, "S": 49, "Se": 15}, "shows_crystalline_order": false, "formation_energy_ev_per_atom": -0.087, "r2scan_gap_ev": 0.953, "r2scan_gap_without_tail_states_ev": 2.14, "hse06_gap_ev": 1.465, "hse06_gap_without_tail_states_ev": 2.846, "relaxation": {"converged": true, "steps": 36, "energy_change_ev": -3.233, "largest_force_left_ev_per_angstrom": 0.059}, "structure_from_the_learned_potential": {"cubic_cell_side_angstrom": 13.337, "positions_angstrom": {"As": [[10.662, 12.735, 4.887], [0.077, 1.783, 8.323], [11.716, 4.607, 4.146], [5.834, 3.394, 0.216]], "Ge": [[7.743, 8.248, 9.269], [2.232, 11.63, 8.714], [2.004, 11.214, 0.61], [8.102, 1.59, 11.798], [3.507, 4.21, 2.525], [5.479, 5.569, 4.819], [0.109, 11.733, 5.807], [5.057, 9.93, 8.456], [13.275, 4.747, 8.915], [10.091, 1.352, 9.641], [8.832, 5.693, 3.766], [10.954, 6.923, 9.683]], "S": [[8.257, 12.21, 4.199], [3.8, 9.894, 0.325], [2.031, 11.18, 4.73], [9.682, 3.631, 3.886], [3.593, 3.596, 0.378], [6.266, 9.776, 5.054], [10.421, 10.25, 9.757], [9.151, 3.155, 10.558], [9.297, 11.005, 0.652], [11.918, 7.576, 7.747], [3.365, 5.759, 10.373], [5.977, 7.988, 7.95], [0.444, 10.243, 1.919], [8.139, 10.38, 5.095], [12.556, 4.262, 2.023], [12.885, 0.432, 5.191], [1.768, 3.082, 3.456], [4.637, 13.003, 1.764], [11.188, 5.083, 0.768], [2.607, 13.185, 1.519], [7.834, 6.054, 1.79], [2.457, 2.887, 5.379], [3.031, 6.426, 2.611], [8.727, 1.681, 0.617], [0.898, 11.567, 12.013], [11.91, 6.929, 0.282], [7.511, 6.145, 5.514], [12.247, 1.2, 10.191], [10.867, 8.729, 11.052], [4.433, 5.133, 6.773], [2.909, 9.518, 8.848], [4.518, 7.294, 3.733], [3.53, 12.955, 7.475], [12.149, 3.482, 7.469], [12.082, 5.289, 10.7], [11.37, 0.049, 1.581], [1.306, 7.992, 11.937], [7.027, 9.102, 11.214], [1.517, 9.595, 3.545], [9.673, 1.293, 7.435], [5.455, 3.755, 3.529], [10.133, 12.65, 7.116], [11.199, 11.686, 0.41], [1.486, 3.226, 9.371], [8.912, 13.133, 10.742], [9.219, 9.6, 8.225], [2.519, 4.798, 6.072], [0.1, 11.463, 8.059], [10.778, 1.573, 0.369]], "Se": [[8.733, 6.135, 9.475], [5.03, 11.428, 6.569], [0.784, 6.716, 0.331], [10.852, 6.886, 3.986], [9.643, 9.203, 1.951], [3.448, 7.481, 11.765], [2.409, 12.676, 10.887], [5.765, 1.798, 11.764], [6.085, 10.917, 10.375], [0.634, 6.807, 7.969], [7.491, 8.256, 1.854], [11.594, 10.514, 5.01], [5.124, 10.842, 1.827], [6.346, 5.537, 12.425], [5.556, 5.279, 10.243]]}}, "structure_relaxed_by_dft": {"cubic_cell_side_angstrom": 13.337, "positions_angstrom": {"As": [[10.775, 0.078, 4.876], [0.188, 1.583, 8.777], [11.537, 3.874, 4.491], [5.742, 3.439, 0.171]], "Ge": [[7.909, 8.805, 9.338], [1.973, 11.099, 8.378], [1.891, 11.262, 0.344], [7.989, 1.797, 11.654], [3.695, 3.697, 2.84], [5.656, 5.573, 4.717], [13.287, 11.763, 5.704], [5.087, 10.163, 8.041], [13.284, 4.529, 9.596], [9.962, 1.268, 9.521], [9.029, 5.517, 3.601], [11.119, 7.026, 9.946]], "S": [[7.41, 12.66, 3.236], [3.713, 9.972, 0.431], [1.83, 11.385, 4.524], [9.487, 3.35, 3.599], [3.52, 3.445, 0.632], [6.059, 9.82, 4.267], [10.324, 10.21, 10.679], [9.274, 3.174, 10.451], [8.887, 11.161, 0.549], [11.938, 6.776, 7.866], [3.282, 5.94, 10.306], [6.579, 8.614, 7.532], [0.231, 10.6, 1.724], [7.597, 11.017, 4.269], [12.942, 3.608, 2.689], [12.825, 0.619, 5.76], [2.495, 2.243, 4.069], [4.601, 13.131, 0.482], [12.249, 4.82, 1.202], [2.594, 13.334, 0.92], [8.483, 6.124, 1.491], [3.423, 2.349, 5.913], [2.787, 5.645, 3.576], [8.573, 2.059, 0.487], [0.668, 11.374, 11.806], [13.038, 6.69, 1.633], [7.684, 6.329, 5.172], [11.946, 0.387, 9.919], [11.953, 8.966, 10.715], [4.915, 5.175, 6.802], [3.063, 9.206, 8.066], [4.41, 6.923, 3.437], [3.103, 12.8, 7.401], [12.248, 3.326, 8.03], [11.935, 5.361, 11.174], [11.136, 0.141, 1.301], [1.329, 7.901, 12.257], [6.623, 9.485, 11.033], [1.261, 9.825, 3.328], [9.153, 1.446, 7.435], [5.816, 3.683, 3.525], [9.535, 12.905, 6.698], [10.754, 11.82, 0.115], [1.196, 2.9, 10.403], [8.62, 13.233, 10.72], [9.51, 10.252, 8.786], [3.094, 4.177, 6.751], [13.224, 10.75, 7.697], [10.613, 1.787, 0.221]], "Se": [[8.773, 6.718, 10.02], [4.832, 11.834, 6.366], [1.736, 6.809, 0.88], [11.109, 6.251, 4.407], [9.277, 9.542, 2.069], [3.26, 7.955, 11.361], [2.067, 12.369, 10.406], [5.658, 2.134, 11.506], [5.719, 11.243, 10.055], [0.723, 6.498, 8.474], [7.481, 8.062, 1.749], [11.34, 11.071, 4.555], [5.035, 11.325, 1.678], [6.109, 5.645, 12.512], [5.446, 5.561, 10.292]]}}, "run_times": ["a learned potential's quench at 0.5 K/ps in LAMMPS, 4 melts to a run, 4 runs (398 to 401 atoms): 4,049 to 5,259 s each on 4 vCPUs (AMD EPYC, Intel Xeon).", "a learned potential's quench of 6 small cells in LAMMPS (79 atoms): 228 s on 4 vCPUs (AMD EPYC).", "r²SCAN-D3 relaxation, 6 runs (79 to 81 atoms): 134 to 504 s each on 16 vCPUs (AMD EPYC, Intel Xeon).", "r²SCAN-D3 single point, 6 runs (79 to 81 atoms): 6 to 13 s each on 16 vCPUs (AMD EPYC, Intel Xeon).", "HSE06 single point, 5 runs (79 to 81 atoms): 17 to 33 s each on 16 vCPUs (AMD EPYC, Intel Xeon).", "HSE06 single point (81 atoms): 470 s on 16 vCPUs (Intel Xeon)."]}